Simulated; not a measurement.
{"formula": "FrRu2O8", "space_group": "R-3m", "property": "band gap", "method": {"name": "HSE06, without phonons or spin–orbit coupling", "program": "dft", "known_error": "In our tests HSE06 and r²SCAN disagreed on which magnets are half-metals, as on Co₂MnSi and Co₂FeSi, and we have no test of one spin's gap against measurement."}, "notes": ["HSE06 exaggerates a metal's splitting of the spins, and can make a half-metal of one that really has no such gap, or no moments.", "The calculation keeps the crystal's symmetry, so it could miss a gap that needs orbitals or charges to order, or atoms to pair.", "Spin–orbit coupling, which is left out, can open a gap in a partly filled 4d or 5d shell.", "An atomic sphere holds only a third to three quarters of a 4d or 5d ion's spin.", "The remaining notes are on the crystal's structure and ground state.", "Nearly all the compounds of Fr from which the hull is built are copies of like elements' compounds, so a missing competing phase is likelier than usual.", "Without a U, r²SCAN can turn an insulating oxide or halide with moments into a metal.", "r²SCAN can give a metal moments that are too large, or that the real one lacks, and can choose the wrong order."], "structure": {"cell": {"a": 5.885, "c": 21.353}, "sites": [["Fr", "3a", 0, 0, 0], ["Ru", "6c", 0, 0, 0.2295], ["O", "6c", 0, 0, 0.1495], ["O", "18h", 0.1564, 0.8436, 0.2574]], "relaxed_in": "r²SCAN", "starting_structure": "a guess, made by putting other elements into another crystal's structure, with its cell estimated from like compounds, by learned potentials and a fit to DFT's volumes"}, "values": {"band_gap_eV": 0.0, "gap_of_one_spin_eV": 3.79, "sizes_of_the_largest_moments_within_atomic_spheres_μB": {"Ru": 0.2}}, "ground_state": {"method": "r²SCAN", "program": "dft", "energy_above_hull_meV_per_atom": 25, "band_gap_eV": 0.0, "band_gap_with_spin_orbit_eV": 0.0, "magnetic_order": "ferromagnetic"}, "notes_on_the_results": {"notes": ["It is a half-metal in HSE06: the minority spin has a gap of 3.79 eV, with the Fermi level about 3.1 eV above the gap's lower edge.", "In r²SCAN it is a half-metal too.", "The remaining notes are on the crystal's structure and ground state.", "The crystal's relaxation began in space group C2/m with 11 atoms in the primitive cell, and ended within 0.03 Å of the higher symmetry of space group R-3m.", "The ground state's Fermi level lies about 0.2 eV above a gap of about 2.6 eV, with 1 electron between them for every 11 atoms."]}, "run_times": {"this_property": ["HSE06 single point with band energies, 2 runs (11 atoms, 75 k-points, bands at 10 k-points, spin-polarised): 56 to 70 s each on 32 vCPUs (Intel Xeon).", "PBEsol+U single point, 4 runs (11 atoms, 12 k-points, spin-polarised): 9 to 23 s each on 4 vCPUs (Intel Xeon), summing to 62 s.", "PBEsol+U search for the lowest filling of the orbitals (11 atoms, 12 k-points, spin-polarised, light settings): 7.9 min on 4 vCPUs (Intel Xeon).", "Together these used 1.7 vCPU-hours."]}}